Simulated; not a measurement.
{"formula": "RaUO4", "space_group": "Pbcm", "property": "orbital make-up of the electronic states", "method": {"name": "r²SCAN, with Löwdin's projections of the states", "program": "our DFT code", "known_error": "In our tests on 61 crystals, our DFT code and VASP agreed within 0.05 eV on a centre and 1 point on a share nine times in ten, but another choice of orbitals often changes a share by 10 to 60% of itself, and typically moves a centre by 0.1 eV, or by 0.3 for an early metal's d and 0.7 for a metal's p."}, "notes": ["Our DFT code projects the states on free atoms' orbitals, made orthogonal by Löwdin's method, and our own script averages over energy, so counts and shares are approximate.", "A shell's centre is the mean energy of the middle 80% of its filled states, over all its element's atoms, and its marks are the means around their 10% and 90% points. Its count includes its share of the bonds, so a formally empty shell has one too.", "What a shell has below the lowest energy that is counted, as in the 2s bands of N, O and F, is left out, so its count can be short.", "Energies are from the valence-band top, and states are counted down to −12 eV. A shell may have gaps between its marks, so its centre is a mean and needn't be a level. Weight in a distant band can pull a mark far out, and the centre too.", "In reality the 5f states of U are much changed by spin–orbit coupling and by correlation, which are left out, so their figures are only a rough guide.", "The shares of the highest filled and the lowest empty state are means over any states that are degenerate with them. Those within 0.3 eV can differ, since a flatter band nearby can outweigh that state.", "The rest of the states lies in shells that aren't named, such as most elements' outer s, or in no orbital, as between the atoms. Most metals' empty p shells aren't projected on, so their neighbours' counts and shares take in part of that weight.", "The empty d shell of Ra is projected on for the shares, and not for the counts.", "The d shells of Ra and U are wide enough to take in part of the neighbours' states, so their weight in the filled states can be too high.", "The remaining notes are on the crystal's structure and ground state.", "Nearly all the compounds of Ra from which the hull is built are copies of like elements' compounds, so a missing competing phase is likelier than usual.", "Where empty 5f levels set the gap, that in r²SCAN can be far narrower than a hybrid functional's, and we haven't tested it against measurement.", "With spin–orbit coupling a gap in r²SCAN is usually too narrow, so it needn't be nearer the real one than the gap without."], "structure": {"cell": {"a": 5.944, "b": 8.228, "c": 8.31}, "sites": [["Ra", "4d", 0.4813, 0.1968, 0.25], ["U", "4a", 0, 0, 0], ["O", "4c", 0.1382, 0.25, 0], ["O", "4d", 0.111, 0.524, 0.25], ["O", "8e", 0.2916, 0.5722, 0.5641]], "relaxed_in": "r²SCAN", "starting_structure": "a guess, made by putting other elements into another crystal's structure, with its cell estimated from like compounds, by learned potentials and a fit to DFT's volumes"}, "values": {"filled_shells": {"U 6d": {"electrons_per_atom": 1.7, "centre_eV": -2.93, "lower_mark_eV": -4.3, "upper_mark_eV": -1.8}, "U 5f": {"electrons_per_atom": 2.5, "centre_eV": -1.63, "lower_mark_eV": -2.6, "upper_mark_eV": -0.3}, "O 2p": {"electrons_per_atom": 4.7, "centre_eV": -1.89, "lower_mark_eV": -3.4, "upper_mark_eV": -0.4}}, "shares_within_0.3_eV_of_the_valence_band_top_percent": {"O 2p": 75, "U 5f": 13, "Ra 6d": 3, "the rest": 9}, "shares_within_0.3_eV_of_the_conduction_band_bottom_percent": {"U 5f": 99}, "shares_of_the_highest_filled_state_percent": {"O 2p": 74, "U 5f": 13, "Ra 6d": 4, "the rest": 9}, "shares_of_the_lowest_empty_state_percent": {"U 5f": 99, "Ra 6d": 1}}, "ground_state": {"method": "r²SCAN", "program": "our DFT code", "energy_above_hull_meV_per_atom": 0, "magnetic_order": "none"}, "notes_on_the_results": {"notes": ["The remaining notes are on the crystal's structure and ground state.", "An estimate puts this formula's other structure higher. It rests on a stored DFT result in our DFT code's r²SCAN+rVV10, shifted by a fit to the scale of our DFT code's r²SCAN. Only the shift depends on a structure that a learned potential relaxed."]}, "run_times": {"this_property": ["Our DFT code, r²SCAN single point with density of states, 2 runs (24 atoms, 45 k-points, 490-point k-mesh for the density of states): 65 s to 2.2 min each on 16 vCPUs (Intel Xeon).", "Of these, the runs added for the analysis of the shells (methods run: r²SCAN) used 17 vCPU-minutes.", "Of these, the runs added for the analysis of the band edges (methods run: r²SCAN) used 35 vCPU-minutes.", "A calculation may also rest on runs that weren't added for it."]}}